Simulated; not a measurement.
{"reaction": "CH3CH2OH + Si(O)(OSiH3)3 → CH2CH2OH + Si(OH)(OSiH3)3", "site": "Si(O)(OSiH3)3 stands for a non-bridging oxygen, which is an Si–O radical. The surface is silica.", "what": "Abstraction. It breaks C–H, and makes O–H.", "about": "In area-selective deposition, unwanted growth often starts at a few sites or flaws of the surface that should stay bare. This is one first reaction at such a site, of a precursor, a fragment of one, an inhibitor, a co-reactant or a by-product. The second reactant is a small molecule that stands for one site of a surface, and its other groups only cap the bonds that would go on into the solid. It's free in the gas, so it lacks the solid's stiffness, crowding and neighbouring sites, and a cap that bends round and binds can set a value or a trend. Each molecule is taken as a monomer, though some dimerise, as many of Al's do. The entropies and rates are those of two free molecules, so they don't give a chance of sticking to a surface. The reaction was listed by rule, so the same pair may react faster in another way, and its molecules may never have been made. A complex may be held by a cap, and needn't be the lowest. Formulas show which atoms were joined at the start, and no multiple bonds.", "method": {"program": "PySCF 2.15.1, in Gaussian basis sets with density fitting. Elements beyond Kr have scalar-relativistic core potentials, and lighter ones no relativity.", "search": "The learned potential OrbMol-v2 searched each molecule's shapes, conformers and spins. It sought the path from random guesses with the bonds half made, and by drawing the free molecules together, and followed each saddle down on both sides. Isomers of one complex are taken to interconvert freely.", "structures": "The lowest few forms of each molecule and the lowest path's saddles were relaxed in ωB97X-D3(BJ), in def2-TZVP with def2-SVP on C and H. So were that path's intermediates, and the reactants' complex and the deepest one where the potential binds them by over 34 kJ/mol, in one whole spin. That functional also gave the harmonic vibrations (by finite differences), the dipoles, the Mayer bond orders and the Hirshfeld charges, whose free atoms are spherical, spin-restricted Hartree–Fock ones.", "energies": "Single points on those structures in def2-TZVPD, with no counterpoise correction. ωB97M-V is the main method, and each molecule has the spin that is lowest in it. Open shells are unrestricted, and so is a singlet saddle, pair's complex or molecule with a partly filled d shell, where ωB97X-D3(BJ) finds that lower. Those states were tested for stability only in that functional, from which the others start. The d⁰ molecules of Cr, Ru and Os were tested too, unless a doubt says otherwise, but are taken as open shells only where all four functionals prefer that by 8 kJ/mol or more, since exact exchange favours it. Other singlet molecules are restricted and untested. r²SCAN has no exact exchange, and usually puts barriers too low. Spin–orbit coupling is left out, but for the levels of free O, OH and halogen atoms, which are from separate first-order PBE0 runs in our DFT code.", "CCSD(T)": "On restricted Hartree–Fock orbitals with a frozen core, in def2-TZVPP, plus MP2's change on going to def2-QZVPP. It isn't extrapolated to a complete basis. Transition metals' outer s and p shells, and the d shells of Ga to Br and In to I, are correlated in these valence bases with no counterpoise correction, which overbinds their saddles and complexes (by up to 26 kJ/mol, or 39%, in a few tests in MP2).", "thermal_terms": "Ideal gases at 1 bar, of rigid rotors with unscaled harmonic vibrations, each in one conformer. The entropy of modes under about 100 cm⁻¹ is damped by Grimme's formula. All the methods share these terms.", "rates": "Transition-state theory from the free reactants over each saddle, with Eckart's tunnelling. That is in series with their meeting, as hard spheres 5 Å across, and with the products' parting, by detailed balance with such a meeting (or for a single product, with its falling apart at kT/h). They're forward rates, in the limit of high pressure, with any complex in a steady state. An error of 10 kJ/mol changes one eightfold at 300 °C. The shared entropies' error can be tenfold too, and isn't in the spread."}, "known_errors": ["Against measurements on small molecules, ωB97M-V missed three of our five marks. Its reaction enthalpies are off by 7 kJ/mol on average (8%) in 27 cases with no transition metal, which passed, and by 20 (24%) in 14 with one, which missed. Its 16 rates of abstraction are off threefold on average, which passed. Its 12 other rates are off twentyfold, and their changes between like cases by 106%, which missed. The worst are its only two of transition metals: Ti(NMe2)4 with NH3 is ten million times too slow, for no known reason, and Fe(CO)4 with H2, which changes spin, 20,000 times too fast. Its 20 activation energies are off by 7 kJ/mol (42%), which missed. In that order CCSD(T), which lacks that Ti case, is off by 6%, 16%, elevenfold, eightfold and 21%. Four more cases have no calculated rate. Nearly all the rates are of silanes and germanes, and none is of Mo, W, Ru, Rh or Ir, nor of an exchange between centres, a silylation, an addition to an oxo or a transfer of O.", "In 47 random cases with a rate, most of them small, a separate search from other random starts gave one over ten times higher in 1 (2%), by 300,000 times, and over ten times lower in 2.", "DFT refines only the potential's lowest saddle for a stage, unless that fails. ", "No site's model was checked against a measurement on a surface. So a small difference between two sites may be chance."], "molecules": {"CH3CH2OH": {"spin": "singlet", "reacting_bonds": ["C–H 1.10 Å, order 0.97"], "charges_e": ["C -0.12"], "dipole_D": 1.66, "symmetry_number": 1}, "Si(O)(OSiH3)3": {"spin": "doublet", "dipole_D": 1.33, "symmetry_number": 1}, "CH2CH2OH": {"spin": "doublet", "dipole_D": 1.68, "symmetry_number": 1}, "Si(OH)(OSiH3)3": {"spin": "singlet", "reacting_bonds": ["O–H 0.96 Å, order 0.93"], "charges_e": ["O -0.31"], "dipole_D": 0.85, "symmetry_number": 1}}, "reaction_enthalpy_at_298_K_kJ_mol": {"ωB97M-V": -82.5, "PW6B95-D3(BJ)": -77.9, "PBE0-D3(BJ)": -83.5, "r²SCAN-D4": -86.5, "CCSD(T)": -90.1, "range": "12.2 kJ/mol, 15% of their mean size", "signs": "agree"}, "of_which_zero_point_kJ_mol": -8.0, "reaction_entropy_at_298_K_J_mol_K": 4.0, "ωB97M-V_reaction_free_energy_at_1_bar_kJ_mol": {"100 °C": -84.3, "200 °C": -85.5, "300 °C": -87.0, "400 °C": -88.8}, "paths": [{"whole_spin": "doublet", "tries": 224, "path": "The lowest found. A lower one may exist.", "stages": [{"saddle_between": "the reactants' complex and the products' complex, by descents on the potential, whose saddle is like this one", "imaginary_mode_cm-1": "538i", "enthalpy_over_the_free_reactants_at_298_K_kJ_mol": {"ωB97M-V": -24.1, "PW6B95-D3(BJ)": -32.1, "PBE0-D3(BJ)": -33.3, "r²SCAN-D4": -44.0, "range": "19.9 kJ/mol, 60% of their mean size", "signs": "agree"}, "of_which_zero_point_kJ_mol": -2.8, "entropy_at_298_K_J_mol_K": -217.2, "parting": ["C–H 1.18 Å, order 0.77"], "forming": ["O–H 1.41 Å, order 0.24"], "charge_on_the_first_reactants_atoms_e": 0.23, "spin_on_them": 0.32, "structure_Å": "C 0.00 0.00 0.00; H 0.36 -0.04 -1.04; H 0.59 0.71 0.60; H -1.08 0.47 -0.08; C -0.10 -1.36 0.64; H -0.73 -2.03 0.03; H 0.91 -1.81 0.71; O -0.66 -1.20 1.94; H -0.65 -2.04 2.40; O -2.39 0.99 0.01; Si -2.76 1.28 1.60; O -3.84 2.49 1.56; Si -5.46 2.57 1.82; H -5.94 3.89 1.33; H -5.76 2.44 3.27; H -6.16 1.49 1.08; O -3.50 0.02 2.30; Si -3.68 -1.60 2.15; H -5.12 -1.91 2.30; H -3.22 -2.09 0.83; H -2.94 -2.31 3.23; O -1.46 1.72 2.44; Si -0.59 1.26 3.75; H -0.58 2.40 4.71; H 0.81 0.97 3.35; H -1.19 0.08 4.42"}], "lowest_complexes_found": [{"what": "the products' complex", "enthalpy_over_the_free_reactants_at_298_K_kJ_mol": {"ωB97M-V": -117.8, "PW6B95-D3(BJ)": -113.2, "PBE0-D3(BJ)": -119.5, "r²SCAN-D4": -122.6, "range": "9.4 kJ/mol, 8% of their mean size", "signs": "agree"}, "entropy_at_298_K_J_mol_K": -177.2, "parting": ["C–H 3.50 Å, order 0.00"], "forming": ["O–H 0.98 Å, order 0.90"], "charge_on_the_first_reactants_atoms_e": 0.29, "spin_on_them": 0.97}, {"what": "the reactants' complex", "enthalpy_over_the_free_reactants_at_298_K_kJ_mol": {"ωB97M-V": -39.5, "PW6B95-D3(BJ)": -40.6, "PBE0-D3(BJ)": -37.0, "r²SCAN-D4": -46.7, "range": "9.7 kJ/mol, 24% of their mean size", "signs": "agree"}, "entropy_at_298_K_J_mol_K": -194.9, "parting": ["C–H 1.10 Å, order 0.96"], "forming": ["O–H 2.77 Å, order 0.00"], "charge_on_the_first_reactants_atoms_e": 0.19, "spin_on_them": 0.09}]}], "rates": {"°C": [100, 200, 300, 400], "log10_rate_constant_cm3_per_molecule_and_s": {"ωB97M-V": [-14.3, -14.7, -15.0, -15.1], "PW6B95-D3(BJ)": [-13.2, -13.9, -14.3, -14.5], "PBE0-D3(BJ)": [-13.0, -13.7, -14.1, -14.4], "r²SCAN-D4": [-11.5, -12.6, -13.2, -13.6], "range": [2.8, 2.1, 1.8, 1.5]}, "ωB97M-V_log10_chance_per_collision": [-4.9, -5.4, -5.6, -5.8], "ωB97M-V_limited_at_300_°C_by": "a saddle", "ωB97M-V_tunnelling_factor_at_the_highest_saddle": [1.0, 1.0, 1.0, 1.0]}, "doubts": ["Some of these results are doubtful; see the notes after them."], "notes_on_the_results": {"doubts": ["Its highest saddle lies below the free reactants in electronic energy, where transition-state theory overstates the rate. No barrier was sought on the way into the complex before it."]}, "run_times": ["search over shapes, conformers and spins, with the learned potential OrbMol-v2, 4 runs (8 to 18 atoms): 20 to 70 s each on 4 vCPUs (AMD EPYC, Intel Xeon).", "ωB97X-D3(BJ) relaxations and vibrations, and single points in four functionals, in PySCF, 2 runs (8 to 9 atoms): 112 to 151 s each on 4 vCPUs (Intel Xeon).", "ωB97X-D3(BJ) relaxations and vibrations, and single points in four functionals, in PySCF, 2 runs (17 to 18 atoms): 841 to 2,027 s each on 16 vCPUs (AMD EPYC, Intel Xeon).", "search for a reaction's path, with the learned potential OrbMol-v2, 2 runs (26 atoms): 611 to 655 s each on 16 vCPUs (AMD EPYC).", "ωB97X-D3(BJ) saddle search and vibrations, and single points in four functionals, in PySCF (26 atoms): 4,523 s on 16 vCPUs (AMD EPYC).", "ωB97X-D3(BJ) relaxation of a complex, its vibrations, and single points in four functionals, in PySCF, 2 runs (26 atoms): 4,706 to 5,320 s each on 16 vCPUs (AMD EPYC).", "CCSD(T) in a triple-zeta basis, and MP2 in that and a quadruple-zeta one, in PySCF (9 atoms): 73 s on 4 vCPUs (Intel Xeon).", "CCSD(T) in a triple-zeta basis, and MP2 in that and a quadruple-zeta one, in PySCF, 2 runs (17 to 18 atoms): 2,773 to 15,304 s each on 32 vCPUs (AMD EPYC, Intel Xeon).", "CCSD(T) in a triple-zeta basis, and MP2 in that and a quadruple-zeta one, in PySCF (8 atoms): 189 s on 8 vCPUs (AMD EPYC)."]}